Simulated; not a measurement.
{"series": "Adsorption of MeOH on monoclinic ZrO₂(-111)", "what_changes": "how the surface is ended", "about": "These values are gathered from the members' own records, and the series may have further members that aren't given here. A pair of members is compared in the methods that have both. The methods disagree on it if two put it in opposite orders, each by more than any stated margin, and it's otherwise too close to tell if one is within that margin. Signs are counted likewise. A percentage is null where the mean size is within the margin. Agreement between methods doesn't show that they're right.", "quantities": [{"quantity": "adsorption energy, in eV", "methods_and_checks": ["Plane-wave PAW DFT, with one adsorbate in a periodic slab's cell. A learned potential proposed the poses, r²SCAN+rVV10 relaxed the best, and the other functionals took its lowest structure, which they relaxed again on metals and left as it was elsewhere, so another form may be lower in them. Each value is for the lowest structure found in which the adsorbate stays whole, counted from the clean slab and the free adsorbate, and is negative for binding. A member that reacted in every start, or in effect in its lowest structure, is missing. Reactions weren't searched for and no barrier was calculated, so a member with no remark on a lower product may be only metastable too. Members can also differ in their cell, as each one's coverage shows, and unlike surfaces in their slab's thickness and in how fully they're ended."], "members": [{"member": "bare monoclinic ZrO₂(-111)", "note": "0.8 per nm²; O bonded to the surface's Zr at 2.26 Å, hydrogen-bonded", "r²SCAN+rVV10": -1.44, "rev-vdW-DF2": -1.28, "RPBE-D3": -1.11, "HSE06-D3": -1.4, "ωB97M-V": -1.43}, {"member": "fluorinated monoclinic ZrO₂(-111), with 18.0 F per nm²", "note": "0.8 per nm²; O bonded to the surface's Zr at 2.27 Å, hydrogen-bonded, with 1 Zr–F bond of the slab opened; counted from a metastable form of the clean slab; its class is unchecked against measurements", "r²SCAN+rVV10": -1.28, "rev-vdW-DF2": -1.12, "RPBE-D3": -0.88, "HSE06-D3": -1.28, "ωB97M-V": -1.3}, {"member": "hydroxylated monoclinic ZrO₂(-111), with 4.5 bridging OH per nm²", "note": "0.8 per nm²; O bonded to the surface's Zr at 2.23 Å, hydrogen-bonded, with 1 Zr–O bond of the slab opened; its class is unchecked against measurements", "r²SCAN+rVV10": -1.35, "rev-vdW-DF2": -1.22, "RPBE-D3": -1.11, "HSE06-D3": -1.39, "ωB97M-V": -1.31}, {"member": "hydroxylated monoclinic ZrO₂(-111), with 2.3 terminal OH, 2.3 bridging OH and 2.3 H₂O per nm²", "note": "0.8 per nm²; O bonded to the surface's Zr at 2.33 Å; its class is unchecked against measurements", "r²SCAN+rVV10": -1.18, "rev-vdW-DF2": -1.02, "RPBE-D3": -0.9, "HSE06-D3": -1.11, "ωB97M-V": -1.18}], "agreement": {"margin": 0.05, "all methods": {"on_each_member's_sign": {"agree": 4, "disagree": 0}, "on_each_pair's_order": {"agree": 3, "disagree": 0, "too_close_to_tell": 3}}, "rev-vdW-DF2 against r²SCAN+rVV10": {"on_each_member's_sign": {"agree": 4, "disagree": 0}, "on_each_pair's_order": {"agree": 6, "disagree": 0}, "mean_difference": 0.152, "mean_absolute_difference_as_percent_of_the_mean_size": 11.6, "mean_absolute_difference_in_changes_between_members_as_percent_of_their_mean_size": 10.6}, "RPBE-D3 against r²SCAN+rVV10": {"on_each_member's_sign": {"agree": 4, "disagree": 0}, "on_each_pair's_order": {"agree": 4, "disagree": 0, "too_close_to_tell": 2}, "mean_difference": 0.312, "mean_absolute_difference_as_percent_of_the_mean_size": 23.8, "mean_absolute_difference_in_changes_between_members_as_percent_of_their_mean_size": 62.4}, "HSE06-D3 against r²SCAN+rVV10": {"on_each_member's_sign": {"agree": 4, "disagree": 0}, "on_each_pair's_order": {"agree": 5, "disagree": 0, "too_close_to_tell": 1}, "mean_difference": 0.0175, "mean_absolute_difference_as_percent_of_the_mean_size": 2.9, "mean_absolute_difference_in_changes_between_members_as_percent_of_their_mean_size": 43.5}, "ωB97M-V against r²SCAN+rVV10": {"on_each_member's_sign": {"agree": 4, "disagree": 0}, "on_each_pair's_order": {"agree": 5, "disagree": 0, "too_close_to_tell": 1}, "mean_difference": 0.0075, "mean_absolute_difference_as_percent_of_the_mean_size": 1.3, "mean_absolute_difference_in_changes_between_members_as_percent_of_their_mean_size": 22.4}}}]}